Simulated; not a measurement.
{"formula": "Fr2RaNb2O7", "space_group": "C2/m", "property": "effective masses", "method": {"name": "r²SCAN without spin–orbit coupling or phonons, as the bare bands' conductivity masses, averaged over each edge's carriers at 300 K", "program": "The DFT code and BoltzTraP2 26.3.1"}, "notes": ["A carrier's mass is the harmonic mean over directions.", "The distance to the next band is the least at one k-point, among the states within 0.1 eV of the edge.", "Spin–orbit coupling on its heavy atoms can change the masses markedly.", "Values are capped at 50 mₑ. A heavier mass is only rough, and the interpolation's noise can make it far too light.", "Coordinates of k are in the reciprocal axes of the conventional cell.", "The remaining notes are on the crystal's structure and ground state.", "Nearly all the compounds of Fr and Ra from which the hull is built are copies of like elements' compounds, so a missing competing phase is likelier than usual.", "The gap in r²SCAN is typically 20 to 30% too narrow, by our tests."], "caution": "Some of these results are doubtful; see the notes after them.", "structure": {"cell": {"a": 5.88, "b": 5.856, "c": 12.716, "beta": 103.11}, "sites": [["Fr", "4i", 0.191, 0, 0.377], ["Ra", "2a", 0, 0, 0], ["Nb", "4i", 0.3888, 0, 0.8258], ["O", "2b", 0, 0.5, 0], ["O", "4i", 0.3485, 0, 0.6788], ["O", "8j", 0.178, 0.2454, 0.836]], "relaxed_in": "r²SCAN", "starting_structure": "a guess, made by putting other elements into another crystal's structure, with its cell estimated from like compounds, by learned potentials and a fit to DFT's volumes"}, "values": {"electron_mass_mₑ": 1.1, "electron_masses_by_direction_mₑ": {"along a": 0.58, "along b": 1.1, "normal to the ab plane": "over 50"}, "electron_density_of_states_mass_mₑ": 2.1, "effective_density_of_conduction_states_at_300_K_per_cm3": 7.6e+19, "conduction_bottom_at": "zone-boundary point k = (0, 0, 0.5)", "distance_to_the_next_conduction_band_eV": 0.05, "hole_mass_mₑ": 3.5, "hole_masses_by_direction_mₑ": {"along a": 2.2, "along b": 2.4, "normal to the ab plane": "over 50"}, "hole_density_of_states_mass_mₑ": 6.2, "effective_density_of_valence_states_at_300_K_per_cm3": 3.9e+20, "valence_top_at": "zone-boundary point k = (0, 1, 0)", "distance_to_the_next_valence_band_eV": 0.0}, "ground_state": {"method": "r²SCAN", "program": "dft", "energy_above_hull_meV_per_atom": 13, "magnetic_order": "none"}, "notes_on_the_results": {"notes": ["Electrons, whose edge lies at the zone-boundary point k = (0, 0, 0.5): 0.58 mₑ along a, 1.08 along b and over 100000 normal to the ab plane, with a harmonic mean of 1.13. Their density-of-states mass, with all bands and valleys, is 2.09 mₑ. At the edge's own wavevector, the next band lies 0.07 eV higher. Among the states within 0.1 eV of the edge, that vertical distance falls to about 0.05 eV.", "Holes, whose edge lies at the zone-boundary point k = (0, 1, 0): 2.21 mₑ along a, 2.43 along b and over 1200 normal to the ab plane, with a harmonic mean of 3.47. Their density-of-states mass, with all bands and valleys, is 6.20 mₑ. At the edge's own wavevector, the next band lies 0.01 eV lower. Among the states within 0.1 eV of the edge, that vertical distance falls to zero.", "HSE06 puts the conduction bottom at Γ, so the electrons' masses may differ from these.", "HSE06 puts the valence top at zone-boundary point k = (1, 0, −0.5), so the holes' masses may differ from these."], "on_the_method": {"known_error": "We have no test on bands as narrow as its holes', whose masses depend strongly on the functional, and whose real carriers often hop as small polarons, while in our tests the electrons' masses of 12 semiconductors were 8% off HSE06's."}}, "run_times": {"this_property": ["r²SCAN single point with band energies, 5 runs (12 atoms, 48 k-points): from 7 s (bands at 86 k-points) to 35 s (bands at 298 k-points) on 16 vCPUs, summing to 99 s.", "r²SCAN single point with band energies (12 atoms, 48 k-points, bands at 1 k-point): 23 s on 4 vCPUs (Intel Xeon).", "BoltzTraP2, band interpolation and Boltzmann transport (12 atoms, 10 bands, 600 irreducible k-points): 9 s on 4 vCPUs (AMD EPYC).", "Together these used 29 vCPU-minutes."]}}